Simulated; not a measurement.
{"material": "P-1 HfZrO₄(001) [baddeleyite (001)] on P-3m1 SbTe(0001)", "family": "junctions of semiconductors and insulators", "design": {"substrate": "SbTe", "film": "HfZrO4", "fit": 1}, "method": "Our DFT code. r²SCAN+rVV10 with PAW at 480 eV and a dipole correction, on two stoichiometric slabs that meet at one interface, in vacuum. A metal's slab is about 12 Å thick, and another's about 18 to 22 Å, or less in the densest crystals. The learned potential PET-MAD, with D3, thins the strained film, relaxes each slab's far face, and searches the placings of a few stored endings. It moves a magnetic metal, and some other magnets, only as a whole, and those thin as a usual metal does. For up to three pairs of endings, DFT then relaxes up to 6 Å on each side of the interface, with the rest of the film rigid, and the same atoms of each slab alone. The values are those of the pair with the highest work of separation less the cost of its two cuts, which is the potential's less what the bare slabs gain in DFT. Band edges are the unstrained bulk crystals' in HSE06, plus spin–orbit shifts from r²SCAN in VASP where an element is as heavy as Cu (in a magnet, only with Se, Br, Te or I). They are lined up by the atoms' potentials in each slab's middle, and followed to the interface along any field there. Where a metal's carriers enter r²SCAN's own bands, they are read just behind the relaxed atoms. The crystals were relaxed once beforehand in VASP's r²SCAN+rVV10, and PET-MAD ranked their faces.", "check_against_measurements": {"summary": "The valence offsets were compared with published measurements on 103 pairs, whatever face was measured, and the conduction offsets on 40, many of them derived from measured gaps. They were 0.91 and 0.93 eV off (root mean square). Half of the valence offsets were within 0.38 eV, but 19 missed by over 1 eV, and the worst by 3.9 eV. Sorted afterwards, those with a face that is said to be made neutral by a partly filled plane, or with a warning of a field, did no better than predicting no change, and those with a gap of over 6 eV were about 1.2 eV off. The work and the dipole are unchecked. About a fifth of the library was added after this comparison: most of its magnets, ordered alloys and semimetals, every crystal of over 24 atoms, and those with Pr, Nd or a noble gas.", "properties": {"valence offset": {"bar": "missed, with a mean error in a change of 0.92 eV, against a bar of 0.35 and 1.76 for predicting no change", "least_change_taken_as_resolved": "0.95 eV"}, "conduction offset": {"bar": "missed, with a mean error in a change of 0.70 eV, against a bar of 0.35 and 1.42 for predicting no change", "least_change_taken_as_resolved": "0.95 eV"}}}, "no_result": "The band edges of bulk SbTe couldn't be calculated, so no DFT was run on the interface. The electrons did not reach self-consistency.", "run_times": ["r²SCAN+rVV10 potentials and edges of a bulk crystal in our DFT code, 2 runs (12 atoms): 6 s each on 16 vCPUs (AMD EPYC).", "HSE06 band edges of a bulk crystal in our DFT code, 2 runs (12 atoms): 9 to 38 s each on 16 vCPUs (AMD EPYC).", "structure search with the learned potential PET-MAD and D3 (204 atoms): 286 s on 16 vCPUs (Intel Xeon)."]}